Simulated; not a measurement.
{"property": "how strain changes a point defect's energies", "host": "zinc-blende ZnSe", "formula": "ZnSe", "defect": "Au on a site of Zn", "symbol": "Au_Zn", "method": "Plane-wave PAW DFT, in a supercell of 256 sites with one k-point away from Γ, Gaussian smearing of 0.01 eV and no symmetry, at 0 K and without vibrations, dispersion or spin–orbit coupling. Each charge starts from its own lowest site, structure and spin, which a search of many sites, rebonded shapes and random moves had found in r²SCAN and HSE06, without strain. HSE06 relaxed the atoms to 0.005 eV/Å without strain, and to 0.01 at each strain of the series. DD-r²SCAN and r²SCAN each moved the atoms again, without strain. Each method has its own lattice and elastic constants, and its cutoff's middle is 390 eV in HSE06, 450 eV in DD-r²SCAN and 450 eV in r²SCAN. DD-r²SCAN is a dielectric-dependent global hybrid on r²SCAN, whose 15.6% of exact exchange is the inverse of r²SCAN's optical permittivity. G₀W₀ gives only the slope of the host's gap, on r²SCAN's orbitals and lattice and among 6×6×6 k-points. Each relaxed cell was searched for lower electronic states, with an open shell's net spin held. A strained one starts from the unstrained structure and magnetic order, so another form may come lower under strain. Dipoles come from the stress less the perfect supercell's, averaged over the defect's own symmetry. Charged formation energies have Kumagai and Oba's correction, with r²SCAN's static permittivity and its slope in the strain. Their dipoles take the band edge's own slope, in place of the program's estimated offset.", "known_error": "Against measurements, and as a share of their mean size, HSE06 missed the volumes of 12 dopants in Si, Ge, GaAs and diamond by 20% on average, the pressure shifts of 16 levels in Si, Ge, GaAs and InP by 19%, and the traceless dipoles of 6 defects in Si and diamond by 26%, with every clear sign right. Most of those levels' shifts are largely the band's own. No other host was checked, and so no oxide or nitride.", "definitions": "Strain and stress are positive in tension. The conventional cell's a lies along x and its b in the plane of x and y, and tensors are listed as xx, yy, zz, yz, xz and xy. The elastic dipole is minus the formation energy's slope in the strain, with the atoms' chemical potentials fixed. The relaxation volume is that energy's slope in the pressure, where 1 Å³ is 6.24 meV/GPa. It's the crystal's change of volume at a fixed number of sites. An atom's listed neighbours are only its nearest, and may leave out bonds that are over about a tenth longer. A charged defect's values depend on where its electrons go, and have the Fermi level tied to the valence band's top unless they name the conduction band. Where a strain splits either edge, dipoles and slopes take its mean, while the series takes the highest valence state and the lowest conduction one. Under biaxial strain the crystal is a film on the named plane with a free face, and under uniaxial stress a bar along the named direction with free sides, both by linear elasticity. Slopes are for the printed orientation under each equivalent plane or direction. The series takes at each sign the one that lowers the energy most, as if the defect could turn. Each charge is oriented and turned by itself, so the difference of two charges' printed slopes needn't be a level's.", "notes": [], "host_crystal": {"space_group": "F-43m", "a_b_c_Å": {"HSE06": [5.701, 5.701, 5.701], "DD-r²SCAN": [5.664, 5.664, 5.664], "r²SCAN": [5.667, 5.667, 5.667]}, "volume_per_atom_Å3": {"HSE06": 23.16, "DD-r²SCAN": 22.71, "r²SCAN": 22.74}, "bulk_modulus_GPa": {"HSE06": 62, "DD-r²SCAN": 67, "r²SCAN": 65}, "elastic_constants_in_HSE06_GPa": {"C11": 87, "C12": 50, "C44": 40}, "band_gap_eV": {"HSE06": 2.34, "DD-r²SCAN": 2.82, "r²SCAN": 1.88}, "gap_under_pressure_meV_per_GPa": {"HSE06": 72.1, "DD-r²SCAN": 69.9, "r²SCAN": 65.6, "G₀W₀": 77.5}, "dipole_to_add_per_unit_charge_for_the_conduction_band_in_HSE06_eV": [4.5, 4.5, 4.5, 0.0, 0.0, 0.0]}, "states": [{"charge": 1, "net_spin_μB": 2, "structure_in_HSE06": {"point_group_within_0.04_Å": "mm2", "in_words": "One Au has 4 Se at 2.50 to 2.61 Å, and lies 0.20 Å from a site of Zn, which in the perfect crystal has 4 neighbours at a mean 2.47 Å. The largest moments, in μB, are 0.42 on Au, 0.32 on Se, 0.32 on Se and 0.16 on Se.", "nearest_atoms_Å": ["Au 0.00 0.00 0.00", "Se 1.55 -1.22 -1.55", "Se -1.55 -1.22 1.55", "Se 1.44 1.64 1.44", "Se -1.44 1.64 -1.44"]}, "Bader_charges_and_volumes_in_HSE06": "Au +0.13 e and 25.7 Å³; the perfect host's Se -0.86 e and 31.6 Å³; the perfect host's Zn +0.86 e and 14.7 Å³", "elastic_dipole_eV": {"HSE06": [3.6, 1.5, 3.6, 0.0, -2.8, 0.0], "DD-r²SCAN": [3.9, 1.7, 3.9, 0.0, -3.0, 0.0], "r²SCAN": [3.5, 1.6, 3.5, 0.0, -2.7, 0.0]}, "relaxation_volume_Å3": {"HSE06": 7.5, "DD-r²SCAN": 7.6, "r²SCAN": 7.1}, "relaxation_volume_with_the_Fermi_level_at_the_conduction_band_Å3": {"HSE06": 19.1, "DD-r²SCAN": 18.8, "r²SCAN": 17.6}, "slopes_of_the_formation_energy": {"meV_per_%_of_biaxial_strain": {"(0 0 1), (1 0 0)": {"HSE06": -9, "DD-r²SCAN": -10, "r²SCAN": -10}, "(0 1 0)": {"HSE06": -56, "DD-r²SCAN": -58, "r²SCAN": -52}}, "meV_per_%_of_strain_under_uniaxial_stress": {"[1 1 0], [1 -1 0], [0 1 1], [0 1 -1]": {"HSE06": -5, "DD-r²SCAN": -5, "r²SCAN": -5}, "[1 0 -1]": {"HSE06": -56, "DD-r²SCAN": -59, "r²SCAN": -53}, "[1 0 1]": {"HSE06": 0, "DD-r²SCAN": 0, "r²SCAN": 1}}}}, {"charge": 0, "net_spin_μB": 1, "structure_in_HSE06": {"point_group_within_0.04_Å": "-42m", "in_words": "One Au has 4 Se at 2.56 Å, and lies on a site of Zn, which in the perfect crystal has 4 neighbours at a mean 2.47 Å. The largest moments, in μB, are 0.29 on Au, 0.12 on Se, 0.12 on Se and 0.12 on Se.", "nearest_atoms_Å": ["Au 0.00 0.00 0.00", "Se 1.52 1.52 1.40", "Se 1.52 -1.52 -1.40", "Se -1.52 1.52 -1.40", "Se -1.52 -1.52 1.40"]}, "Bader_charges_and_volumes_in_HSE06": "Au +0.11 e and 25.9 Å³", "elastic_dipole_eV": {"HSE06": [3.4, 3.4, -0.6, 0.0, 0.0, 0.0], "DD-r²SCAN": [3.7, 3.7, -0.5, 0.0, 0.0, 0.0], "r²SCAN": [3.6, 3.6, -0.2, 0.0, 0.0, 0.0]}, "relaxation_volume_Å3": {"HSE06": 5.3, "DD-r²SCAN": 5.4, "r²SCAN": 5.7}, "slopes_of_the_formation_energy": {"meV_per_%_of_biaxial_strain": {"(0 0 1)": {"HSE06": -75, "DD-r²SCAN": -79, "r²SCAN": -74}, "(0 1 0), (1 0 0)": {"HSE06": 11, "DD-r²SCAN": 11, "r²SCAN": 8}}, "meV_per_%_of_strain_under_uniaxial_stress": {"[1 1 0], [1 -1 0]": {"HSE06": -38, "DD-r²SCAN": -40, "r²SCAN": -37}, "[1 0 -1], [0 1 1], [0 1 -1], [1 0 1]": {"HSE06": 6, "DD-r²SCAN": 6, "r²SCAN": 4}}}}, {"charge": -1, "net_spin_μB": 0, "structure_in_HSE06": {"point_group_within_0.04_Å": "-43m", "in_words": "One Au has 4 Se at 2.58 Å, and lies on a site of Zn, which in the perfect crystal has 4 neighbours at a mean 2.47 Å.", "nearest_atoms_Å": ["Au 0.00 0.00 0.00", "Se 1.49 1.49 1.49", "Se 1.49 -1.49 -1.49", "Se -1.49 1.49 -1.49", "Se -1.49 -1.49 1.49"]}, "Bader_charges_and_volumes_in_HSE06": "Au +0.01 e and 26.6 Å³", "elastic_dipole_eV": {"HSE06": [2.2, 2.2, 2.2, 0.0, 0.0, 0.0], "DD-r²SCAN": [2.3, 2.3, 2.3, 0.0, 0.0, 0.0], "r²SCAN": [2.3, 2.3, 2.3, 0.0, 0.0, 0.0]}, "relaxation_volume_Å3": {"HSE06": 5.6, "DD-r²SCAN": 5.5, "r²SCAN": 5.6}, "relaxation_volume_with_the_Fermi_level_at_the_conduction_band_Å3": {"HSE06": -5.9, "DD-r²SCAN": -5.7, "r²SCAN": -4.9}, "slopes_of_the_formation_energy": {"meV_per_%_of_biaxial_strain": {"(0 0 1), (0 1 0), (1 0 0)": {"HSE06": -18, "DD-r²SCAN": -19, "r²SCAN": -19}}, "meV_per_%_of_strain_under_uniaxial_stress": {"[1 1 0], [1 -1 0], [1 0 -1], [0 1 1], [0 1 -1], [1 0 1]": {"HSE06": -9, "DD-r²SCAN": -10, "r²SCAN": -10}}}}], "levels": [{"transition": "(+1/0)", "notes": ["In r²SCAN it lies outside the gap."], "above_the_valence_band_eV": {"HSE06": 0.12, "DD-r²SCAN": 0.26, "r²SCAN": 0.0}, "growth_of_its_distance_from_the_valence_band_meV_per_GPa": {"HSE06": -14, "DD-r²SCAN": -13, "r²SCAN": -9}, "growth_of_its_distance_from_the_conduction_band_meV_per_GPa": {"HSE06": 86, "DD-r²SCAN": 83, "r²SCAN": 75}}, {"transition": "(0/-1)", "above_the_valence_band_eV": {"HSE06": 0.71, "DD-r²SCAN": 0.87, "r²SCAN": 0.52}, "growth_of_its_distance_from_the_valence_band_meV_per_GPa": {"HSE06": 2, "DD-r²SCAN": 1, "r²SCAN": 0}, "growth_of_its_distance_from_the_conduction_band_meV_per_GPa": {"HSE06": 70, "DD-r²SCAN": 69, "r²SCAN": 66}}], "agreement_of_the_methods": "Each of the defect's volumes and slopes has 3 methods. Of the 16 that aren't close to zero, they agree on every sign, and their range is a median 7% of the largest size. They agree on the order of the charges' volumes.", "series_in_HSE06": {"hydrostatic_pressure": {"volume_change_%": [-1.5, 0.0, 1.5], "pressure_GPa": [0.97, 0.0, -0.9], "band_gap_eV": [2.405, 2.338, 2.271], "charge_+1": {"change_in_formation_energy_meV": [44, 0, -43], "the_same_at_the_conduction_band_meV": [112, 0, -110], "mean_distance_from_Au_to_its_4_nearest_Se_Å": [2.547, 2.557, 2.567]}, "charge_0": {"change_in_formation_energy_meV": [32, 0, -30], "mean_distance_from_Au_to_its_4_nearest_Se_Å": [2.553, 2.564, 2.574]}, "charge_-1": {"change_in_formation_energy_meV": [34, 0, -33], "mean_distance_from_Au_to_its_4_nearest_Se_Å": [2.574, 2.584, 2.595]}, "(+1/0)_above_the_valence_band_eV": [0.107, 0.119, 0.132], "(0/-1)_above_the_valence_band_eV": [0.711, 0.709, 0.706]}, "biaxial_strain_on_(0 0 1)_unless_another_is_named": {"strain_%": [-2.0, -1.0, 0.0, 1.0, 2.0], "stress_GPa": [-1.68, -0.82, 0.0, 0.77, 1.49], "volume_change_per_unit_strain": 0.85, "band_gap_eV": [2.349, 2.346, 2.338, 2.247, 2.16], "rise_of_the_valence_top_beyond_its_mean_slope_meV": [60, 28, 0, 51, 98], "what_spin–orbit_coupling_would_add_to_that_rise_meV": [1, 0, 0, -23, -39], "charge_+1": {"plane": ["(0 0 1)", "(0 0 1)", null, "(0 1 0)", "(0 1 0)"], "change_in_formation_energy_meV": [7, 16, 0, -5, -16], "the_same_at_the_conduction_band_meV": [19, 24, 0, -96, -193], "mean_distance_from_Au_to_its_4_nearest_Se_Å": [2.539, 2.545, 2.557, 2.563, 2.569]}, "charge_0": {"plane": ["(0 1 0)", "(0 1 0)", null, "(0 0 1)", "(0 0 1)"], "change_in_formation_energy_meV": [-29, -13, 0, -74, -146], "mean_distance_from_Au_to_its_4_nearest_Se_Å": [2.551, 2.557, 2.564, 2.568, 2.573]}, "charge_-1": {"change_in_formation_energy_meV": [-28, -11, 0, -71, -139], "mean_distance_from_Au_to_its_4_nearest_Se_Å": [2.572, 2.578, 2.584, 2.591, 2.598]}, "(+1/0)_above_the_valence_band_eV": [0.083, 0.09, 0.119, 0.05, -0.011], "notes": ["At +2%, (+1/0) lies in the valence band, so the charge +1 isn't stable in the gap there, though the supercell holds it."], "(0/-1)_above_the_valence_band_eV": [0.71, 0.711, 0.709, 0.712, 0.716]}, "uniaxial_stress_along_[1 1 0]_unless_another_is_named": {"strain_%": [-1.0, 0.0, 1.0], "stress_GPa": [-0.81, 0.0, 0.78], "volume_change_per_unit_strain": 0.43, "band_gap_eV": [2.31, 2.338, 2.292], "rise_of_the_valence_top_beyond_its_mean_slope_meV": [45, 0, 26], "what_spin–orbit_coupling_would_add_to_that_rise_meV": [-20, 0, -5], "charge_+1": {"direction": ["[1 0 1]", null, "[1 0 -1]"], "change_in_formation_energy_meV": [43, 0, -29], "the_same_at_the_conduction_band_meV": [15, 0, -75], "mean_distance_from_Au_to_its_4_nearest_Se_Å": [2.554, 2.557, 2.56]}, "charge_0": {"direction": ["[1 0 -1]", null, "[1 1 0]"], "change_in_formation_energy_meV": [-16, 0, -39], "mean_distance_from_Au_to_its_4_nearest_Se_Å": [2.561, 2.564, 2.567]}, "charge_-1": {"change_in_formation_energy_meV": [-36, 0, -36], "mean_distance_from_Au_to_its_4_nearest_Se_Å": [2.581, 2.584, 2.588]}, "(+1/0)_above_the_valence_band_eV": [0.06, 0.119, 0.11], "(0/-1)_above_the_valence_band_eV": [0.688, 0.709, 0.712]}}, "run_times": ["HSE06 relaxation and search for lower states of the perfect supercell, in the DFT code (256 atoms): 89 s on one H100.", "HSE06 relaxation and search for lower states, in the DFT code, 3 runs (256 atoms): 101 to 201 s each on one H100.", "HSE06 relaxations and searches for lower states under strain of the perfect supercell, in the DFT code, 6 runs (256 atoms): 170 to 333 s each on one H100.", "HSE06 relaxations and searches for lower states under strain, in the DFT code, 3 runs (256 atoms): 732 to 919 s each on one H100.", "DD-r²SCAN relaxation and search for lower states of the perfect supercell, in the DFT code (256 atoms): 132 s on one H100.", "DD-r²SCAN relaxation and search for lower states, in the DFT code, 3 runs (256 atoms): 154 to 202 s each on one H100.", "r²SCAN relaxation and search for lower states of the perfect supercell, in the DFT code (256 atoms): 343 s on 32 vCPUs (Intel Xeon).", "r²SCAN relaxation and search for lower states, in the DFT code, 3 runs (256 atoms): 781 to 1,188 s each on 32 vCPUs (AMD EPYC 9755, Intel Xeon 6975P-C)."]}